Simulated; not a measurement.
{"film": "amorphous InGaZnO₄ of low density (4.75 g/cm³)", "defect": "two H in an oxygen vacancy", "series": "Pairs of H in oxygen vacancies in amorphous InGaZnO₄ of low density (4.75 g/cm³), from site to site", "method": "Plane-wave PAW DFT in our DFT code, at the one k-point (¼, ¼, ¼) and at the film's own fixed lattice. r²SCAN found the structures, with the middle of a smooth cutoff at 330 eV in the searches and then at 540 eV. HSE06, DD-PBE0 and HISS are single points at those structures, at 510 eV. DD-PBE0 has 1/ε∞ = 0.337 of exact exchange, by the film's calculated ε∞, and HISS is a double range-separated hybrid. An even number of electrons was relaxed without spin, and then tested for a lower magnetic state in r²SCAN, but in the hybrids only at saddles with a narrow gap. \"HSE06, relaxed\" is no single point, but has each structure converged again in HSE06. At each charge DFT relaxed starting structures about the site, and for a full shell that stayed there a learned potential proposed more. The lowest form at the site was taken, which needn't be the lowest in the cell. Where hops were searched, it then settled, step by step, into any lower minimum that it reaches with its electrons kept, either over less than 0.2 eV or, if that minimum is no hop away, by a way no higher than its lowest hop. Values are for the settled form unless they say otherwise. At charge 0 only forms with both H on metals were searched, and others may lie lower. At +2, which was searched less widely, the pair is H₂, or one H on metal with a hydroxyl near it. A hop moves an O or H by over 1.5 Å to another site, or changes what an H is bonded to. It keeps any trapped electrons at every minimum and saddle on its way, and in r²SCAN has a barrier back of at least 0.15 eV. Its barrier is r²SCAN's highest saddle over the start, with no zero-point energy or correction for images. Where it has several, those within 0.1 eV of that one were tested too, and some lower ones, as where its prefactor is large. Its rate adds the waiting time over any of them that lengthens the wait by a quarter or more in some method. An untested one may still be the slowest. A rate is along that one way, and counts no time in any minimum but the start. A hop's end may fall further. A single hop may be undone, so these aren't the activation energies of diffusion. Climbing-image nudged elastic bands (NEBs) ran towards the likeliest neighbouring minima. A saddle was sought at each hump, and any that converged was relaxed down both sides, until saddles, or NEBs with no hump, joined the two ends, or a few rounds had run. The lowest hops found are given, with each sort of end in turn. Rates are from harmonic transition-state theory with quantum modes and no thermal expansion, times Skodje and Truhlar's tunnelling factor for a parabolic barrier. A prefactor is one saddle's rate divided by exp(−barrier/kT), so it includes the zero-point energy, which the barrier leaves out. Every method's rate has r²SCAN's prefactor, in which any other mode within 15 cm⁻¹ of zero counts as 15. The modes are the whole cell's, at the lower cutoff. Structures and charges are r²SCAN's. In, Ga and Zn count as bonded to O within 2.65, 2.35 and 2.5 Å, and to H within 2.45, 2.2 and 2.25. A bond to O is broken or made if it passes that by 0.15 Å on both sides. Coordinates are in Å from the O, the vacant site, the H or the middle of two H.", "film's_making": "The film is modelled by 8 cubic, periodic and stoichiometric cells of 168 atoms, with no surface and no hydrogen of their own. A learned potential cooled each from a melt, at 10 K/ps from 1,900 to 700 K, in a swollen box that it then released, which left it less dense, with wider voids. r²SCAN relaxed the cells to zero pressure, though a cube keeps a shear stress of about 1 GPa, and aged them: it put a vacancy (neutral, and +2) or a proton at each O, or a hydride beside each metal atom, relaxed, undid that and relaxed again, and kept any form that was over 0.04 eV lower with no O–O or metal–metal bond. A wider search can still find lower ones. A sputtered or ALD film isn't made so, and its structure may differ.", "known_errors": "At 34 sites r²SCAN's search was repeated with twice the effort and another seed. Of their 50 lowest barriers, 37 stayed within 0.05 eV. The rest moved by a median of 24%, and three several-fold, mostly as the defect began in another form. At the full cutoff and with opposite finite differences, 12 hops' r²SCAN prefactors moved by 0.08 of a decade (root mean square; 20%), but the harmonic approximation itself wasn't tested. Converged again in cells eight times as large, in r²SCAN at the lower cutoff, 61 barriers moved by 0.10 eV (root mean square; 12% of their mean), and most where the defect rearranges the film widely. Nine more had saddles whose filled level lay over r²SCAN's conduction edge or within 0.3 eV of it, and at least four of those ionised. Even with their electrons kept at the defect, the nine fell by 25% on average (17% in HSE06 at those structures), and two by over 75%. At the same structures, 31 r²SCAN barriers differed in VASP by 0.05 eV (root mean square; 6%). Against the RPA at the same structures, 36 barriers of defects with H were on average 12% lower in r²SCAN, and 7 to 8% in HSE06 and DD-PBE0, while HISS's scattered by 12%. For 24 of bare vacancies, the root mean square difference was 5% in HSE06 and DD-PBE0, 10% in r²SCAN and 14% in HISS.", "lab_check": "We found no measured barrier or rate that is known to be this defect's, so these values are unchecked. Models of films' anneals and transistors' drift that were built on like calculations have missed their tests against measurements.", "cell": {"atoms": "In24 Ga24 Zn24 O96", "side_Å": 13.91, "film's_density_g/cm³": 4.75}, "site": "cell 2, site 135 (GaZn2), an O that was chosen at random, apart from its cell's others", "charges": [{"charge": "0", "start": {"vacant_O_site_in_the_perfect_film": {"its_metals_(and_how_many_O_each_has)": "Ga at 1.80 Å (4 O), Zn at 1.91 Å (4 O), Zn at 2.10 Å (4 O)", "Bader_charge_e": -1.29, "electron's_potential_energy_over_the_mean_at_O_eV": 0.09}, "hydrogen_is": "two H on metals", "hydrogen": [{"nearest_O_Å": 2.736, "its_metals": "Zn at 1.65 Å (3 O), Ga at 1.85 Å (3 O)", "other_H_Å": 2.499, "Bader_charge_e": -0.47}, {"nearest_O_Å": 2.653, "its_metals": "Ga at 1.56 Å (3 O)", "other_H_Å": 2.499, "Bader_charge_e": -0.37}]}, "search": "31 relaxations at neighbouring places, 11 NEBs and 12 saddles", "hops": [{"hop": "H moves among the metals", "saddles_on_the_way": 1, "H_moves_Å": [0.34, 3.75], "film's_change": {"furthest_move": "Ga by 1.28 Å", "move_over_0.5_Å": "2 Ga and 2 O", "bonds_made": "1 Ga–O"}, "saddle": {"its_unstable_mode_moves_most": "H", "hydrogen": [{"nearest_O_Å": 2.739, "its_metals": "Zn at 1.61 Å (3 O)", "other_H_Å": 3.734, "Bader_charge_e": -0.44}, {"nearest_O_Å": 2.597, "its_metals": "Ga at 1.55 Å (3 O)", "other_H_Å": 3.734, "Bader_charge_e": -0.35}], "atoms_within_3.5_Å_of_the_moving_H_xyz": "H 0.00 0.00 0.00; Ga -0.18 0.89 1.26; O -1.98 0.29 1.65; O 1.60 1.60 1.42; O -0.64 2.74 1.45; Zn -2.95 1.18 0.31", "imaginary_wavenumber_cm⁻¹": 101}, "end": {"hydrogen_is": "two H on metals", "hydrogen": [{"nearest_O_Å": 2.851, "its_metals": "Zn at 1.57 Å (3 O)", "other_H_Å": 4.748, "Bader_charge_e": -0.41}, {"nearest_O_Å": 2.476, "its_metals": "Ga at 1.68 Å (3 O), Zn at 1.76 Å (3 O)", "other_H_Å": 4.748, "Bader_charge_e": -0.41}]}, "end_over_the_start_eV": {"r²SCAN": 0.05, "HSE06": 0.14, "DD-PBE0": 0.16, "HISS": 0.24, "HSE06, relaxed": 0.13}, "barrier_eV": {"r²SCAN": 0.48, "HSE06": 0.53, "DD-PBE0": 0.51, "HISS": 0.52, "HSE06, relaxed": 0.52}, "barrier's_range_across_methods": {"eV": 0.04, "percent_of_their_mean": 9}, "zero-point_change_eV": -0.03, "rates": {"100 °C": {"prefactor_THz": 12.0, "log10_of_the_rate_per_second": {"r²SCAN": 6.6, "HSE06": 6.0, "DD-PBE0": 6.2, "HISS": 6.1, "HSE06, relaxed": 6.0}, "range_in_decades": 0.6, "H's_rate_over_D's": 1.2}, "250 °C": {"prefactor_THz": 11.0, "log10_of_the_rate_per_second": {"r²SCAN": 8.4, "HSE06": 8.0, "DD-PBE0": 8.2, "HISS": 8.0, "HSE06, relaxed": 8.0}, "range_in_decades": 0.4, "H's_rate_over_D's": 1.2}, "400 °C": {"prefactor_THz": 11.0, "log10_of_the_rate_per_second": {"r²SCAN": 9.4, "HSE06": 9.1, "DD-PBE0": 9.2, "HISS": 9.1, "HSE06, relaxed": 9.1}, "range_in_decades": 0.3, "H's_rate_over_D's": 1.1}}}, {"hop": "from two H on metals to one H on metal and a hydroxyl", "saddles_on_the_way": 1, "H_moves_Å": [5.1, 1.06], "film's_change": {"furthest_move": "O by 1.84 Å", "move_over_0.5_Å": "2 O, 1 Zn and 1 Ga", "bonds_broken": "1 In–O and 1 Ga–O", "bonds_made": "1 Ga–O"}, "saddle": {"its_unstable_mode_moves_most": "H", "hydrogen": [{"nearest_O_Å": 1.377, "next_O_Å": 2.82, "between_those_O_Å": 2.72, "nearest_O's_metals": "Ga at 1.89 Å (4 O), Ga at 1.95 Å (3 O), Zn at 2.09 Å (4 O)", "its_metals": "In at 1.88 Å (4 O), Ga at 2.19 Å (3 O)", "other_H_Å": 3.16, "Bader_charge_e": 0.03}, {"nearest_O_Å": 2.75, "its_metals": "Ga at 1.55 Å (3 O)", "other_H_Å": 3.16, "Bader_charge_e": -0.37}], "atoms_within_3.5_Å_of_the_moving_H_xyz": "H 0.00 0.00 0.00; O 0.33 -0.54 -1.23; In 0.12 0.66 1.76; Ga 0.97 -1.97 -0.06; Ga 2.02 0.25 -1.53; Zn -1.49 -1.42 -1.75; O -2.16 0.41 -1.77; O -2.31 1.25 1.22; O -0.69 -2.80 -0.55; O 2.29 0.51 1.90; O 2.65 -1.37 -0.80; H 1.29 -2.56 1.33; O 2.40 1.96 -0.90; Ga -3.22 0.94 -0.38; O -0.01 2.76 2.13", "imaginary_wavenumber_cm⁻¹": 946}, "end": {"hydrogen_is": "one H on metal and a hydroxyl", "hydrogen": [{"nearest_O_Å": 0.97, "next_O_Å": 2.33, "between_those_O_Å": 2.69, "nearest_O's_metals": "Ga at 1.88 Å (4 O), Ga at 2.15 Å (5 O)", "other_H_Å": 5.86, "Bader_charge_e": 0.59}, {"nearest_O_Å": 2.763, "its_metals": "Ga at 1.57 Å (2 O)", "other_H_Å": 5.86, "Bader_charge_e": -0.39}], "trapped_electrons": {"of_the_highest_filled_level": "Ga with 2 O has 20% (and gains 0.82 e), In with 4 O has 17% (and gains 0.54 e)", "closest_of_those_metals": "Ga–In at 2.65 Å, against 3.09 in the perfect film"}}, "end_over_the_start_eV": {"r²SCAN": 0.07, "HSE06": 0.02, "DD-PBE0": 0.06, "HISS": 0.08, "HSE06, relaxed": 0.02}, "barrier_eV": {"r²SCAN": 1.64, "HSE06": 1.66, "DD-PBE0": 1.76, "HISS": 1.89, "HSE06, relaxed": 1.66}, "barrier's_range_across_methods": {"eV": 0.25, "percent_of_their_mean": 14}, "zero-point_change_eV": -0.09, "rates": {"100 °C": {"prefactor_THz": 1200.0, "log10_of_the_rate_per_second": {"r²SCAN": -7.1, "HSE06": -7.4, "DD-PBE0": -8.7, "HISS": -10.5, "HSE06, relaxed": -7.4}, "range_in_decades": 3.4, "H's_rate_over_D's": 2.6}, "250 °C": {"prefactor_THz": 580.0, "log10_of_the_rate_per_second": {"r²SCAN": -1.1, "HSE06": -1.3, "DD-PBE0": -2.2, "HISS": -3.5, "HSE06, relaxed": -1.2}, "range_in_decades": 2.4, "H's_rate_over_D's": 1.9}, "400 °C": {"prefactor_THz": 420.0, "log10_of_the_rate_per_second": {"r²SCAN": 2.3, "HSE06": 2.2, "DD-PBE0": 1.4, "HISS": 0.5, "HSE06, relaxed": 2.2}, "range_in_decades": 1.9, "H's_rate_over_D's": 1.7}}}, {"hop": "from two H on metals to H₂", "saddles_on_the_way": 1, "H_moves_Å": [3.61, 1.75], "film's_change": {"furthest_move": "Ga by 0.57 Å", "move_over_0.5_Å": "1 Ga"}, "saddle": {"its_unstable_mode_moves_most": "H", "hydrogen": [{"nearest_O_Å": 2.773, "its_metals": "Ga at 1.67 Å (3 O), Zn at 2.03 Å (3 O)", "other_H_Å": 1.189, "Bader_charge_e": -0.14}, {"nearest_O_Å": 2.646, "its_metals": "Ga at 1.78 Å (3 O)", "other_H_Å": 1.189, "Bader_charge_e": -0.31}], "atoms_within_3.5_Å_of_the_moving_H_xyz": "H 0.00 0.00 0.00; H 0.47 -0.59 -0.92; Ga -0.26 0.98 -1.33; Zn -1.30 0.84 1.31; O -1.86 0.21 -2.05; O 1.33 1.56 -2.20; O -2.91 -0.37 0.80; Ga -2.86 -0.94 -1.02; Zn 2.39 2.20 0.99; O -2.19 -2.56 -0.56; O -0.82 2.81 -1.83", "imaginary_wavenumber_cm⁻¹": 1520}, "end": {"hydrogen_is": "H₂", "hydrogen": [{"nearest_O_Å": 3.081, "other_H_Å": 0.745, "Bader_charge_e": -0.01}, {"nearest_O_Å": 2.661, "other_H_Å": 0.745, "Bader_charge_e": 0.01}], "trapped_electrons": {"of_the_highest_filled_level": "Ga with 3 O has 25% (and gains 0.79 e), Zn with 3 O has 19% (and gains 0.37 e)", "closest_of_those_metals": "Ga–Zn at 2.55 Å, against 3.22 in the perfect film"}}, "end_over_the_start_eV": {"r²SCAN": -0.2, "HSE06": -0.24, "DD-PBE0": -0.16, "HISS": -0.09}, "barrier_eV": {"r²SCAN": 1.88, "HSE06": 1.93, "DD-PBE0": 2.04, "HISS": 2.15, "HSE06, relaxed": 1.93}, "barrier's_range_across_methods": {"eV": 0.28, "percent_of_their_mean": 14}, "zero-point_change_eV": -0.08, "rates": {"100 °C": {"prefactor_THz": 750.0, "log10_of_the_rate_per_second": {"r²SCAN": -10.5, "HSE06": -11.2, "DD-PBE0": -12.7, "HISS": -14.2, "HSE06, relaxed": -11.2}, "range_in_decades": 3.7, "H's_rate_over_D's": 11.4}, "250 °C": {"prefactor_THz": 86.0, "log10_of_the_rate_per_second": {"r²SCAN": -4.1, "HSE06": -4.7, "DD-PBE0": -5.7, "HISS": -6.8, "HSE06, relaxed": -4.7}, "range_in_decades": 2.7, "H's_rate_over_D's": 2.8}, "400 °C": {"prefactor_THz": 47.0, "log10_of_the_rate_per_second": {"r²SCAN": -0.4, "HSE06": -0.8, "DD-PBE0": -1.6, "HISS": -2.4, "HSE06, relaxed": -0.8}, "range_in_decades": 2.1, "H's_rate_over_D's": 2.1}}, "notes": ["At the end, relaxing in HSE06 led to another structure, with a move of 0.6 Å, so that has no value."]}]}], "note_on_the_runs": "A run of rough relaxations has up to four, with the time of all and the steps of the longest.", "run_times": ["rough r²SCAN relaxations of a search, in our DFT code, 8 runs (169 atoms): 391 to 1,040 s each on 8 vCPUs (AMD EPYC).", "rough r²SCAN bands, with their saddles and descents, in our DFT code, 11 runs (169 atoms): 520 to 3,590 s each on 8 vCPUs (AMD EPYC).", "r²SCAN saddle search and single point, in our DFT code, 3 runs (169 atoms): 376 to 479 s each on 8 vCPUs (AMD EPYC).", "single points in HSE06, DD-PBE0, HISS, with the search for lower states, in our DFT code, 6 runs (169 atoms): 42 to 136 s each on one H200.", "HSE06 saddle search and single point, in our DFT code, 3 runs (169 atoms): 35 to 42 s each on one H200.", "r²SCAN relaxation and single point, in our DFT code, 3 runs (169 atoms): 267 to 341 s each on 8 vCPUs (AMD EPYC).", "HSE06 relaxation and single point, in our DFT code, 2 runs (169 atoms): 25 to 35 s each on one H200.", "the whole cell's rough r²SCAN force constants, by finite differences, in our DFT code, 4 runs (169 atoms): 182 to 213 s each on one H200.", "HSE06 relaxation and single point, in our DFT code (169 atoms): 31 s on one H100."]}